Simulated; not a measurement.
{"property": "nucleation of a metal on a surface: a small cluster, flat against heaped", "metal": "Mn", "atoms": 5, "substrate": "bare ZrN(100)", "series": ["Mn clusters on bare ZrN(100), by the number of atoms", "Clusters of 5 atoms on bare ZrN(100), by the metal", "Clusters of 5 Mn atoms, by the substrate"], "slab": "The slab was cut from the bulk crystal, with 4 atomic layers. The lowest 2 are held at the bulk's places. Its cell has 104 atoms. ", "method": "Plane-wave PAW DFT, with a dipole correction, a 3×3 k-mesh and 0.15 eV of Gaussian smearing, from which the energies are extrapolated to none. r²SCAN+rVV10 (cutoff 510 eV) chose the structures. RPBE (510 eV) and PBEsol (510 eV) relaxed those again wherever they give a value, with no wider search. All are on r²SCAN+rVV10's lattice. In the DFT code each final energy had a search for lower electronic states with collinear spins, which doesn't try every magnetic order. There is no spin–orbit, zero-point or thermal term, and no vibrations were calculated. The free atom is in each method's lowest state, which needn't be the real atom's.", "search": "The learned potentials PET-MAD-S v1.6.0 and PET-OMat-S v1.0.0 (with D3) and a third one relaxed 510 random, grown and altered starts, and any that split or came within 4.3 Å of its periodic image was dropped. r²SCAN+rVV10 at 450 eV on a 2×2 k-mesh shifted off Γ began to relax 22 of their low structures, and went on with 8, of which 3 had the full settings. A potential also chose some of the relaxations' steps, but every structure here ends on DFT's own forces (at most 0.06 eV/Å, or 0.08 in the other relaxed methods).", "definitions": "A cluster is heaped if an atom sits on top of others, or stands over 1.2 Å above one and clearly further from the slab, so an upright one counts. Any other is called flat, and can be tilted, puckered or even three-dimensional. Either may be a saddle. One under which a bond of the slab has parted counts apart, as reacted. Reactions, alloying and defects weren't searched for. But for their difference, the energies are of the lower of flat and heaped, and a positive binding is a gain.", "known_errors": "This method missed our own marks against measurements. In r²SCAN+rVV10, dimers' binding on metals had a median error of 47% (0.09 eV; always guessing the measured median gives 34%), too strong in 6 of 14, with the right sign in 10 of 11 changes over 0.1 eV. Lone atoms' binding, nearly all on metals, had a median error of 26% (0.53 eV; always guessing the measured median gives 15%), too strong in 21 of 26, with the right sign in 48 of 62 changes over 0.1 eV. Whether the flat cluster of six is the lower gave the observed wetting in 50 of 59 pairs, and wrongly said 'wets' in 9 and 'does not wet' in 0, while guessing that metals alone are wetted gets 50. No nitride, silica or passivated face was among these. A search of twice the effort from another seed, on 25 random pairs of this sort, ended over 0.1 eV lower for 8 of 129 structures and as much higher for 1 (by at most 1.2 eV, or 11% of that one's binding against free atoms). It found 6 forms that the first hadn't, and missed 3. With a denser mesh (and a metal one layer thicker) or a wider sheet, the binding per atom of 12 clusters of four against free atoms moved by at most 0.09 eV (2%). Heaped less flat moved by at most 0.11 eV (10% of its mean size), but for one case whose new search missed the lowest heap, by 2.0 eV.", "doubts": ["Some of these results are doubtful; see the notes after them."], "energies_eV": {"heaped less flat, for the whole cluster (positive if flat is lower)": {"r²SCAN+rVV10": -0.63, "RPBE": -1.09, "PBEsol": -1.21}, "binding per atom, against lone adatoms": {"r²SCAN+rVV10": 0.67, "RPBE": 0.81, "PBEsol": 1.0}, "binding of the last atom, against a lone adatom": {"r²SCAN+rVV10": 1.0, "RPBE": 1.59, "PBEsol": 1.73}, "binding per atom, against free atoms": {"r²SCAN+rVV10": 2.79, "RPBE": 2.28, "PBEsol": 3.3}, "binding against two clusters, of 3 and 2 atoms": {"r²SCAN+rVV10": 1.68, "RPBE": 2.0, "PBEsol": 2.21}}, "agreement_on_the_sign": {"heaped less flat, for the whole cluster (positive if flat is lower)": "all 3 methods agree", "binding per atom, against lone adatoms": "all 3 methods agree"}, "structures_in_r²SCAN+rVV10": {"surface_cell_ang": [[11.67, 0.0], [0.0, 11.67]], "flat": {"shape": "planar", "raised_atoms": 0, "distances_between_neighbours_ang": [2.83, 2.83, 2.86, 2.92, 2.96], "each_atom's_nearest_in_the_slab_ang": ["N 2.13", "N 2.09", "N 2.10", "N 2.14", "N 2.11"], "heights_over_the_clean_slab's_highest_atom_but_H_ang": [2.02, 1.95, 2.0, 2.03, 2.06], "largest_move_of_a_slab_atom_but_H_ang": 0.14, "bader_charge_e": 0.12, "atoms'_Hirshfeld_moments_muB": [4.7, -4.4, -4.7, 4.7, 4.8], "moment_of_the_cell_muB": 5.0, "work_function_eV": 4.02, "binding_within_the_cluster_lifted_off_and_frozen_eV": 3.47, "binding_of_that_frozen_cluster_to_the_slab_eV": 9.84, "distance_to_its_periodic_image_ang": 5.0, "atoms_from_its_middle_ang": ["Mn -0.59 -1.67 0.01", "Mn 1.18 0.57 -0.06", "Mn -2.98 -0.16 -0.02", "Mn -1.33 2.14 0.02", "Mn 3.71 -0.88 0.05"], "nearest_slab_atoms_ang": ["N 1.28 0.70 -2.15", "N -3.24 -0.21 -2.10", "N 3.95 -1.11 -2.04", "N -0.53 -2.03 -2.09", "N -1.41 2.49 -2.09", "Zr -0.97 0.24 -2.13", "Zr 3.53 1.20 -2.06", "Zr 1.72 -1.60 -2.07", "Zr -3.70 2.07 -2.03", "Zr -2.80 -2.50 -2.04", "Zr 0.85 2.98 -2.04", "Zr 6.19 -0.65 -2.03", "Zr 4.42 -3.38 -2.09", "Zr -0.08 -4.28 -2.09", "Zr -1.88 4.74 -2.08"]}, "heaped": {"shape": "three-dimensional", "raised_atoms": 1, "distances_between_neighbours_ang": [2.61, 2.61, 2.61, 2.61, 2.89, 2.89, 2.89, 2.89], "each_atom's_nearest_in_the_slab_ang": ["N 2.04", "N 2.04", "N 2.04", "N 2.04", "Zr 3.67"], "heights_over_the_clean_slab's_highest_atom_but_H_ang": [1.91, 1.91, 1.91, 1.91, 3.54], "largest_move_of_a_slab_atom_but_H_ang": 0.14, "bader_charge_e": -0.12, "atoms'_Hirshfeld_moments_muB": [4.3, 4.3, 4.3, 4.3, -4.2], "moment_of_the_cell_muB": 12.7, "work_function_eV": 3.79, "binding_within_the_cluster_lifted_off_and_frozen_eV": 5.43, "binding_of_that_frozen_cluster_to_the_slab_eV": 8.51, "distance_to_its_periodic_image_ang": 7.7, "atoms_from_its_middle_ang": ["Mn -0.40 2.00 -0.33", "Mn 0.41 -2.00 -0.32", "Mn -2.00 -0.41 -0.32", "Mn 2.00 0.41 -0.33", "Mn 0.00 0.00 1.30"], "nearest_slab_atoms_ang": ["N -0.45 2.26 -2.35", "N 2.26 0.45 -2.35", "N -2.26 -0.45 -2.35", "N 0.45 -2.26 -2.35", "Zr 0.00 0.00 -2.37", "Zr 1.82 2.74 -2.26", "Zr -2.74 1.82 -2.26", "Zr 2.74 -1.83 -2.26", "Zr -1.83 -2.74 -2.26", "Zr -0.91 4.51 -2.31", "Zr 4.51 0.91 -2.31", "Zr 0.91 -4.51 -2.31", "Zr -4.51 -0.91 -2.31"]}}, "lone_adatom": {"binding_against_the_free_atom_eV": {"r²SCAN+rVV10": 2.12, "RPBE": 1.47, "PBEsol": 2.3}, "in_r²SCAN+rVV10": {"each_atom's_nearest_in_the_slab_ang": ["N 2.04"], "heights_over_the_clean_slab's_highest_atom_but_H_ang": [1.95], "largest_move_of_a_slab_atom_but_H_ang": 0.09, "bader_charge_e": -0.18, "atoms'_Hirshfeld_moments_muB": [4.7], "moment_of_the_cell_muB": 4.5, "work_function_eV": 2.99}}, "free_atom's_unpaired_electrons": {"r²SCAN+rVV10": 5.0, "RPBE": 5.0, "PBEsol": 5.0}, "clean_slab_in_r²SCAN+rVV10": {"work_function_eV": 2.29}, "other_runs": "Those of the lone adatom, the clean slab and the other references are in this pair's record of two atoms, and each smaller cluster's in its own.", "notes_on_the_results": {"doubts": ["The program questioned the state or energy of the heaped cluster of 4 in RPBE (density_in_vacuum) and the heaped cluster in RPBE (density_in_vacuum)."]}, "run_times": ["relaxations with a learned potential, and not DFT, 5 runs (109 atoms): 1 to 19 s each on one shared H100.", "search for a cluster's structures on the learned potential PET-MAD-S v1.6.0 (109 atoms): 667 s on 8 vCPUs (AMD EPYC).", "search for a cluster's structures on the learned potential PET-OMat-S v1.0.0 (109 atoms): 571 s on 8 vCPUs (AMD EPYC).", "r²SCAN+rVV10 points of a first look at a cluster, in the DFT code, 5 runs (109 atoms): 282 to 441 s each on 16 vCPUs (AMD EPYC, Intel Xeon).", "r²SCAN+rVV10 points of a first look at a cluster (first steps chosen on PET-MAD-S v1.6.0, corrected to them), in the DFT code, 8 runs (109 atoms): 336 to 1,188 s each on 16 vCPUs (AMD EPYC, Intel Xeon).", "r²SCAN+rVV10 points of a first look at a cluster (first steps chosen on PET-OMat-S v1.0.0, corrected to them), in the DFT code, 9 runs (109 atoms): 237 to 596 s each on 16 vCPUs (AMD EPYC, Intel Xeon).", "r²SCAN+rVV10 points that relax a cluster, in the DFT code (109 atoms): 180 s on 16 vCPUs (Intel Xeon).", "r²SCAN+rVV10 points that relax a cluster (first steps chosen on PET-OMat-S v1.0.0, corrected to them), in the DFT code, 5 runs (109 atoms): 154 to 1,051 s each on 16 vCPUs (AMD EPYC, Intel Xeon).", "r²SCAN+rVV10 points that relax a cluster (first steps chosen on PET-MAD-S v1.6.0, corrected to them), in the DFT code, 2 runs (109 atoms): 458 to 1,317 s each on 16 vCPUs (AMD EPYC, Intel Xeon).", "r²SCAN+rVV10 points that relax a cluster, with the search for lower states, in the DFT code (109 atoms): 1,388 s on 32 vCPUs (AMD EPYC).", "r²SCAN+rVV10 points that relax a cluster, with the search for lower states (first steps chosen on PET-OMat-S v1.0.0, corrected to them), in the DFT code, 2 runs (109 atoms): 1,007 to 1,237 s each on 32 vCPUs (AMD EPYC).", "RPBE points that relax a cluster, with the search for lower states, in the DFT code (109 atoms): 7,813 s on 32 vCPUs (Intel Xeon).", "PBEsol points that relax a cluster, with the search for lower states, in the DFT code (109 atoms): 5,780 s on 32 vCPUs (Intel Xeon).", "r²SCAN+rVV10 single points of a cluster lifted off its slab, with the search for lower states, in the DFT code, 2 runs (5 atoms): 357 to 3,236 s each on 8 vCPUs (Intel Xeon).", "RPBE points that relax a cluster, with the search for lower states (first steps chosen on PET-OMat-S v1.0.0, corrected to them), in the DFT code (109 atoms): 4,329 s on 32 vCPUs (Intel Xeon).", "PBEsol points that relax a cluster, with the search for lower states (first steps chosen on PET-OMat-S v1.0.0, corrected to them), in the DFT code (109 atoms): 1,097 s on 32 vCPUs (AMD EPYC)."]}